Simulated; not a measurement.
{"material": "Fm-3m CoSi₂(110) on I-42d CuAlS₂(110)", "family": "metals on semiconductors and insulators", "design": {"substrate": "CuAlS2", "film": "CoSi2", "fit": 1}, "method": "One abrupt interface between two stoichiometric slabs in vacuum, at 0 K, with the film strained to the substrate. Indices are on the axes of each space group's standard setting. Each crystal was relaxed beforehand in r²SCAN+rVV10 in VASP. The learned potential PET-MAD ranked its faces and endings, and with D3 chose the arrangement, and but for magnetic metals and some other magnets set the film's thinning and inner displacements and each slab's far face, which DFT holds as they are. r²SCAN+rVV10 in our DFT code (PAW, 480 eV, dipole correction) relaxed up to 6 Å on each side of the interface, and the same atoms of each slab alone, for up to three pairs of endings. The values are those of the pair with the highest work of separation less the cost of its two cuts, which is the potential's less what the bare slabs gain in DFT. Band edges are those of the unstrained bulk crystals in HSE06, plus any spin–orbit shift from r²SCAN in VASP, lined up by the atoms' potentials in each slab's middle, and followed to the interface along any field there.", "check_against_measurements": {"summary": "The barriers were compared with published measurements on 249 pairs, whatever face was measured and with a pair's two barriers related by its measured gap, and were 0.45 eV off for electrons and 0.53 for holes (root mean square), with the largest misses on wide gaps. Their differences between two substrates under one metal beat predicting none, though for electrons only narrowly without the gaps of over 5 eV, but those between two metals on one substrate didn't: they were 0.44 eV off against 0.38, though 70% of those measured at 0.2 eV or more had the right sign. The works were compared with those of 62 pairs, mostly from liquid drops on ceramics or glass and then raised by 28% (the median by which the solid metals' calculated surface energies exceed their liquids' measured surface tensions), and were 0.76 J/m² too high on average, most of all on nitrides, SiC and diamond, and their differences were worse than predicting none (1.04 against 0.54 J/m²). The dipole is unchecked. Where two metals' barriers were calculated to differ by 0.65 eV or more, the measured difference was typically a third of that, so a ranking of metals is the calculation's, and may not hold in real contacts. The 25 electron barriers that were calculated at 0.6 eV or less, with 1.5 eV or more for holes, were 0.5 eV too low on average. About a fifth of the library was added after this comparison: most of its magnets, ordered alloys and semimetals, every crystal of over 24 atoms, and those with Pr, Nd or a noble gas. Eleven electron barriers with those metals, seven of them Cr's, were then 0.77 eV off, or 0.43 without Cr on BN, which was 2.2 eV too low. Three more were stopped unfinished.", "properties": {"electron barrier": {"bar": "missed, with an error in a change of substrate of 0.63 eV, against a bar of 0.40 and 1.31 for predicting no change", "least_change_taken_as_resolved": "0.65 eV"}, "hole barrier": {"bar": "missed, with an error in a change of substrate of 0.80 eV, against a bar of 0.40 and 1.71 for predicting no change", "least_change_taken_as_resolved": "0.8 eV"}}, "failed": {"a barrier's change between two metals on one substrate": "an error of 0.44 eV, against a bar of 0.40 and 0.38 for predicting no change", "work of separation": "an error in a change of 1.04 J/m², against a bar of 0.45 and 0.54 for predicting no change"}}, "known_limit": "Against measurements of liquid metals on crystals with a gap, this method's works of separation did worse than predicting no change. They are those of ideal, clean faces, and can be many times the measured ones, above all on diamond, SiC and nitrides. Our DFT code often warns that a k-mesh, which is shifted off Γ, lacks the crystal's symmetry. For 107 bulk crystals with that warning, the HSE06 gaps were within 0.1 eV of VASP's. Its effect on the slabs is untested.", "warnings": ["Nothing tests how far the two crystals would react in time, or whether this interface could be grown. Other faces, endings or oxygen contents can give very different values."], "substrate": {"formula": "CuAlS2", "space_group": "I-42d", "lattice_lengths_A": [5.277, 5.277, 10.446], "face": "(110)", "cells_in_the_ending": 1, "outer_planes_before_relaxing": "CuAlS₂, CuAlS₂ at 1.9 Å", "on_the_relaxed_bare_face": "each element's outermost atom lies at a depth of 0.0 Å for S, 0.9 Å for Cu and 0.9 Å for Al", "hse06_gap_eV": 3.14, "r2scan_rvv10_gap_without_spin_orbit_coupling_eV": 2.24, "spin_orbit_coupling_included": true, "bare_ionisation_energy_eV": 6.41, "bare_electron_affinity_eV": 3.28}, "film": {"formula": "CoSi2", "space_group": "Fm-3m", "lattice_lengths_A": [5.308, 5.308, 5.308], "face": "(110)", "cells_in_the_ending": 1, "outer_planes_before_relaxing": "CoSi₂, CoSi₂ at 1.9 Å", "on_the_relaxed_bare_face": "each element's outermost atom lies at a depth of 0.0 Å for Co and 0.1 Å for Si", "note": "The lattice lengths are the unstrained crystal's, and the bare levels the strained film's.", "bare_work_function_eV": 5.06}, "fit": "2 cells of CoSi₂(110) on 1 of CuAlS₂(110), with [1-12] along [1-11], in 39.0 Å² and 82 atoms; the film is strained by −0.6% and −1.6% in the plane and +1.0% along its normal", "values": {"electron_barrier_eV": 1.79, "hole_barrier_eV": 1.34, "work_of_separation_J_per_m2": 1.48, "shortest_distance_across_A": 2.26, "interface_dipole_eV": -0.01}, "standard_errors": {}, "definitions": {"electron_barrier_eV": "The substrate's conduction edge less the Fermi level.", "hole_barrier_eV": "The Fermi level less the substrate's valence edge.", "work_of_separation_J_per_m2": "The energy to part the interface into two relaxed slabs, with the film still strained.", "shortest_distance_across_A": "The shortest distance between an atom of the substrate and one of the film.", "interface_dipole_eV": "How far joining raises the film's levels against the substrate's, from where a common vacuum level puts them."}, "search": ["the learned potential PET-MAD, with D3's dispersion, relaxed 32 placings, and has a work of separation of 1.52 J/m² for this one", "CuAlS₂ ends, before relaxing and in one cell of its face, in CuAlS₂, CuAlS₂ at 1.9 Å", "CoSi₂ ends, before relaxing and in one cell of its face, in CoSi₂, CoSi₂ at 1.9 Å"], "other_endings": [], "bonding": "shortest distance across 2.26 Å (Co–S, the film's atom first); contacts within 1.17 times their covalent radii and 0.7 Å of both atoms' shortest: Co–S 5.1 per nm² at 2.26–2.34 Å, Si–Cu 5.1 per nm² at 2.38 Å, Si–Al 5.1 per nm² at 2.58–2.62 Å", "structure": {"cell_A": [[6.419, 0.0, 0.0], [-2.081, 6.073, 0.0], [0.0, 0.0, 44.8]], "symbols": "S Cu Al S S Cu Al S S Cu Al S S Cu Al S S Cu Al S S Cu Al S S Cu Al S S Cu Al S S Cu Al S S Cu Al S Co Si Si Co Si Si Co Si Si Co Si Si Co Si Si Co Si Si Co Si Si Co Si Si Co Si Si Co Si Si Co Si Si Co Si Si Co Si Si Co Si Si", "substrate_atoms": 40, "positions_from_the_learned_potential_A": [[-1.0, 5.33, 7.11], [2.86, 0.17, 8.02], [5.09, 3.42, 8.03], [3.22, 2.35, 7.48], [0.04, 2.18, 9.29], [-1.89, 5.83, 9.13], [2.13, 3.02, 9.31], [2.25, 5.28, 9.38], [3.21, 2.27, 11.18], [5.38, 3.02, 11.13], [3.23, 0.01, 11.18], [-0.98, 5.32, 11.2], [2.21, 5.33, 13.02], [2.17, 3.04, 13.05], [6.42, 0.0, 13.05], [0.01, 2.26, 13.07], [-1.03, 5.29, 14.89], [3.21, 0.0, 14.91], [5.38, 3.04, 14.91], [3.25, 2.3, 14.94], [0.04, 2.3, 16.75], [6.42, 0.0, 16.78], [2.17, 3.04, 16.78], [2.18, 5.29, 16.8], [3.22, 2.26, 18.62], [5.38, 3.04, 18.64], [3.21, 0.0, 18.64], [-1.0, 5.33, 18.67], [2.21, 5.32, 20.47], [2.17, 3.02, 20.5], [0.0, 0.0, 20.52], [0.01, 2.26, 20.52], [-1.03, 5.29, 22.38], [1.13, 6.05, 22.34], [5.36, 3.03, 22.35], [3.25, 2.26, 22.36], [0.04, 2.26, 24.15], [-2.01, 5.92, 24.39], [2.24, 3.04, 24.23], [2.16, 5.31, 24.2], [-0.8, 2.76, 37.69], [5.59, 0.48, 37.63], [-0.78, 5.04, 37.63], [-1.85, 5.8, 35.76], [2.4, 0.48, 35.83], [0.24, 2.01, 35.83], [-0.8, 2.76, 33.94], [5.6, 0.48, 33.89], [-0.78, 5.04, 33.89], [-1.84, 5.8, 32.03], [2.39, 0.48, 32.03], [0.25, 2.01, 32.03], [-0.8, 2.76, 30.11], [5.6, 0.48, 30.15], [-0.77, 5.03, 30.16], [-1.83, 5.78, 28.3], [2.41, 0.45, 28.18], [0.26, 1.99, 28.25], [-0.75, 2.74, 26.25], [5.61, 0.48, 26.5], [-0.83, 5.09, 26.31], [1.37, 5.8, 37.69], [1.34, 3.52, 37.63], [3.47, 2.01, 37.63], [2.4, 2.76, 35.76], [4.57, 3.51, 35.83], [2.41, 5.05, 35.83], [1.36, 5.8, 33.94], [1.35, 3.52, 33.89], [3.47, 2.0, 33.89], [2.41, 2.76, 32.03], [4.56, 3.52, 32.03], [2.42, 5.05, 32.03], [1.37, 5.79, 30.13], [1.36, 3.51, 30.16], [3.49, 1.99, 30.18], [2.44, 2.74, 28.32], [4.6, 3.5, 28.16], [2.43, 5.05, 28.26], [1.4, 5.77, 26.29], [1.33, 3.54, 26.61], [3.42, 2.04, 26.34]], "relaxed_positions_A": [[-1.0, 5.33, 7.11], [2.86, 0.17, 8.02], [5.09, 3.42, 8.03], [3.22, 2.35, 7.48], [0.04, 2.18, 9.29], [-1.89, 5.83, 9.13], [2.13, 3.02, 9.31], [2.25, 5.28, 9.38], [3.21, 2.27, 11.18], [5.38, 3.02, 11.13], [3.23, 0.01, 11.18], [-0.98, 5.32, 11.2], [2.21, 5.33, 13.02], [2.17, 3.04, 13.05], [6.42, 0.0, 13.05], [0.01, 2.26, 13.07], [-1.03, 5.29, 14.89], [3.21, 0.0, 14.91], [5.38, 3.04, 14.91], [3.25, 2.3, 14.94], [0.04, 2.3, 16.75], [6.42, 0.0, 16.78], [2.17, 3.04, 16.78], [2.18, 5.29, 16.8], [3.22, 2.26, 18.62], [5.38, 3.04, 18.64], [3.21, 0.0, 18.64], [-1.0, 5.33, 18.67], [2.23, 5.32, 20.48], [2.17, 3.04, 20.5], [0.02, 0.01, 20.53], [0.02, 2.27, 20.52], [-1.0, 5.3, 22.38], [1.17, 6.07, 22.36], [5.37, 3.04, 22.35], [3.26, 2.28, 22.37], [0.06, 2.28, 24.14], [-1.98, 5.95, 24.42], [2.27, 3.03, 24.26], [2.21, 5.31, 24.21], [-0.84, 2.76, 37.75], [5.55, 0.48, 37.68], [-0.82, 5.04, 37.68], [-1.89, 5.8, 35.81], [2.36, 0.47, 35.88], [0.2, 2.01, 35.88], [-0.85, 2.76, 33.99], [5.56, 0.48, 33.94], [-0.83, 5.04, 33.94], [-1.88, 5.8, 32.08], [2.35, 0.48, 32.08], [0.21, 2.01, 32.08], [-0.84, 2.76, 30.17], [5.56, 0.47, 30.18], [-0.82, 5.03, 30.18], [-1.87, 5.77, 28.31], [2.38, 0.45, 28.2], [0.22, 1.99, 28.29], [-0.78, 2.73, 26.28], [5.57, 0.48, 26.51], [-0.88, 5.08, 26.35], [1.32, 5.8, 37.75], [1.3, 3.52, 37.68], [3.43, 2.0, 37.68], [2.36, 2.76, 35.81], [4.53, 3.51, 35.88], [2.37, 5.05, 35.88], [1.32, 5.79, 33.99], [1.31, 3.51, 33.94], [3.42, 2.0, 33.94], [2.37, 2.76, 32.08], [4.52, 3.51, 32.08], [2.38, 5.04, 32.08], [1.32, 5.8, 30.17], [1.32, 3.51, 30.19], [3.44, 2.0, 30.2], [2.41, 2.74, 28.34], [4.56, 3.49, 28.2], [2.38, 5.05, 28.29], [1.36, 5.75, 26.26], [1.29, 3.53, 26.64], [3.39, 2.04, 26.35]], "largest_force_eV_per_A": 0.019}, "run_times": ["structure search with the learned potential PET-MAD and D3 (82 atoms): 216 s on 16 vCPUs (AMD EPYC).", "r²SCAN+rVV10 potentials and edges of a bulk crystal in our DFT code (8 atoms): 6 s on 16 vCPUs (AMD EPYC).", "HSE06 band edges of a bulk crystal in our DFT code (8 atoms): 15 s on 16 vCPUs (AMD EPYC).", "r²SCAN+rVV10 relaxation of a slab in our DFT code, 3 runs (40 to 82 atoms): 75 to 193 s each on 16 vCPUs (AMD EPYC).", "r²SCAN+rVV10 single point of a slab in our DFT code, 3 runs (40 to 82 atoms): 22 to 251 s each on 16 vCPUs (AMD EPYC, Intel Xeon)."]}